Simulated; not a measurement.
{"material": "C2/c Ta₂O₅(100) on 4H SiC(11-20)", "family": "junctions of semiconductors and insulators", "design": {"substrate": "SiC 4H", "film": "Ta2O5", "fit": 1}, "method": "One abrupt interface between two stoichiometric slabs in vacuum, at 0 K, with the film strained to the substrate. Indices are on the axes of each space group's standard setting. Each crystal was relaxed beforehand in r²SCAN+rVV10 in VASP. The learned potential PET-MAD ranked its faces and endings, and with D3 chose the arrangement, and but for magnetic metals and some other magnets set the film's thinning and inner displacements and each slab's far face, which DFT holds as they are. r²SCAN+rVV10 in our DFT code (PAW, 480 eV, dipole correction) relaxed up to 6 Å on each side of the interface, and the same atoms of each slab alone, for up to three pairs of endings. The values are those of the pair with the highest work of separation less the cost of its two cuts, which is the potential's less what the bare slabs gain in DFT. Band edges are those of the unstrained bulk crystals in HSE06, plus any spin–orbit shift from r²SCAN in VASP, lined up by the atoms' potentials in each slab's middle, and followed to the interface along any field there.", "check_against_measurements": {"summary": "The valence offsets were compared with published measurements on 103 pairs, whatever face was measured, and the conduction offsets on 40, many of them derived from measured gaps. They were 0.91 and 0.93 eV off (root mean square). Half of the valence offsets were within 0.38 eV, but 19 missed by over 1 eV, and the worst by 3.9 eV. Sorted afterwards, those with a face that is said to be made neutral by a partly filled plane, or with a warning of a field, did no better than predicting no change, and those with a gap of over 6 eV were about 1.2 eV off. The work and the dipole are unchecked. About a fifth of the library was added after this comparison: most of its magnets, ordered alloys and semimetals, every crystal of over 24 atoms, and those with Pr, Nd or a noble gas.", "properties": {"valence offset": {"bar": "missed, with a mean error in a change of 0.92 eV, against a bar of 0.35 and 1.76 for predicting no change", "least_change_taken_as_resolved": "0.95 eV"}, "conduction offset": {"bar": "missed, with a mean error in a change of 0.70 eV, against a bar of 0.35 and 1.42 for predicting no change", "least_change_taken_as_resolved": "0.95 eV"}}}, "known_limit": "Our DFT code often warns that a k-mesh, which is shifted off Γ, lacks the crystal's symmetry. For 107 bulk crystals with that warning, the HSE06 gaps were within 0.1 eV of VASP's. Its effect on the slabs is untested.", "warnings": ["This is the B form of Ta₂O₅, which is made under pressure, and not the form of usual films.", "Nothing tests how far the two crystals would react in time, or whether this interface could be grown. Other faces, endings or oxygen contents can give very different values."], "substrate": {"formula": "SiC", "space_group": "P6_3mc (4H)", "lattice_lengths_A": [3.074, 3.074, 10.063], "face": "(11-20)", "cells_in_the_ending": 1, "outer_planes_before_relaxing": "Si₄C₄, Si₄C₄ at 1.5 Å", "on_the_relaxed_bare_face": "each element's outermost atom lies at a depth of 0.0 Å for C and 0.2 Å for Si", "hse06_gap_eV": 3.14, "r2scan_rvv10_gap_without_spin_orbit_coupling_eV": 2.57, "spin_orbit_coupling_included": false, "bare_ionisation_energy_eV": 6.57, "bare_electron_affinity_eV": 3.43}, "film": {"formula": "Ta2O5", "space_group": "C2/c", "lattice_lengths_A": [12.798, 4.838, 5.511], "face": "(100)", "cells_in_the_ending": 1, "outer_planes_before_relaxing": "O₂, Ta₂ at 0.8 Å, O₂ at 1.2 Å, O₂ at 2.5 Å", "on_the_relaxed_bare_face": "each element's outermost atom lies at a depth of 0.0 Å for O and 0.8 Å for Ta", "note": "The lattice lengths are the unstrained crystal's, and the bare levels the strained film's.", "hse06_gap_eV": 4.69, "r2scan_rvv10_gap_without_spin_orbit_coupling_eV": 3.68, "spin_orbit_coupling_included": true, "bare_ionisation_energy_eV": 8.86, "bare_electron_affinity_eV": 4.17}, "fit": "2 cells of Ta₂O₅(100) on 1 of SiC(11-20), with [001] along [1-100], in 53.6 Å² and 180 atoms; the film is strained by +4.0% and −3.4% in the plane and −0.1% along its normal", "values": {"valence_offset_eV": -2.15, "conduction_offset_eV": -0.61, "work_of_separation_J_per_m2": 2.23, "shortest_distance_across_A": 1.71, "interface_dipole_eV": 0.13, "alignment": "staggered (type II), with the lower conduction edge in Ta₂O₅ and the higher valence edge in SiC"}, "standard_errors": {}, "definitions": {"valence_offset_eV": "The film's valence edge less the substrate's.", "conduction_offset_eV": "The film's conduction edge less the substrate's.", "work_of_separation_J_per_m2": "The energy to part the interface into two relaxed slabs, with the film still strained.", "shortest_distance_across_A": "The shortest distance between an atom of the substrate and one of the film.", "interface_dipole_eV": "How far joining raises the film's levels against the substrate's, from where a common vacuum level puts them."}, "search": ["the learned potential PET-MAD, with D3's dispersion, relaxed 32 placings, and has a work of separation of 2.26 J/m² for this one", "SiC ends, before relaxing and in one cell of its face, in Si₄C₄, Si₄C₄ at 1.5 Å", "Ta₂O₅ ends, before relaxing and in one cell of its face, in O₂, Ta₂ at 0.8 Å, O₂ at 1.2 Å, O₂ at 2.5 Å"], "other_endings": [], "bonding": "shortest distance across 1.71 Å (O–Si, the film's atom first); contacts within 1.17 times their covalent radii and 0.7 Å of both atoms' shortest: O–Si 7.5 per nm² at 1.71–1.75 Å, Ta–C 7.5 per nm² at 2.16–2.48 Å", "structure": {"cell_A": [[5.324, 0.0, 0.0], [0.0, 10.063, 0.0], [0.0, 0.0, 50.4]], "symbols": "Si Si Si Si C C C C Si Si Si Si C C C C Si Si Si Si C C C C Si Si Si Si C C C C Si Si Si Si C C C C Si Si Si Si C C C C Si Si Si Si C C C C Si Si Si Si C C C C Si Si Si Si C C C C Si Si Si Si C C C C Si Si Si Si C C C C Si Si Si Si C C C C O O Ta Ta O O O O O O Ta Ta O O O O Ta Ta O O O O O O Ta Ta O O O O Ta Ta O O O O O O Ta Ta O O O O Ta Ta O O O O O O Ta Ta O O O O Ta Ta O O O O O O Ta Ta O O O O Ta Ta O O O O O O Ta Ta O O", "substrate_atoms": 96, "positions_from_the_learned_potential_A": [[2.85, 0.12, 7.6], [2.47, 5.15, 7.61], [1.08, 2.62, 7.63], [4.24, 7.65, 7.63], [2.64, 1.85, 7.36], [2.68, 6.88, 7.37], [0.9, 4.35, 7.44], [4.42, 9.38, 7.44], [0.02, 10.05, 8.88], [5.3, 5.02, 8.88], [3.54, 2.51, 8.85], [1.78, 7.54, 8.85], [5.3, 1.87, 8.9], [0.02, 6.9, 8.9], [3.55, 4.39, 8.9], [1.77, 9.42, 8.9], [2.67, 10.06, 10.46], [2.65, 5.03, 10.46], [0.88, 2.52, 10.47], [4.44, 7.55, 10.47], [2.66, 1.89, 10.44], [2.66, 6.92, 10.44], [0.87, 4.41, 10.45], [4.45, 9.44, 10.45], [0.0, 10.06, 11.99], [5.32, 5.03, 11.99], [3.55, 2.51, 11.98], [1.78, 7.54, 11.98], [5.32, 1.88, 11.99], [0.0, 6.91, 11.99], [3.55, 4.41, 11.99], [1.78, 9.44, 11.99], [2.66, 10.06, 13.52], [2.66, 5.03, 13.52], [0.89, 2.52, 13.52], [4.44, 7.55, 13.52], [2.66, 1.88, 13.52], [2.66, 6.92, 13.52], [0.89, 4.41, 13.52], [4.44, 9.44, 13.52], [0.0, 10.06, 15.06], [0.0, 5.03, 15.06], [3.55, 2.52, 15.06], [1.77, 7.55, 15.06], [0.0, 1.88, 15.06], [0.0, 6.92, 15.06], [3.55, 4.41, 15.06], [1.77, 9.44, 15.06], [2.66, 10.06, 16.6], [2.66, 5.03, 16.6], [0.89, 2.52, 16.6], [4.44, 7.55, 16.6], [2.66, 1.88, 16.6], [2.66, 6.92, 16.6], [0.89, 4.41, 16.6], [4.44, 9.44, 16.6], [0.0, 10.06, 18.13], [0.0, 5.03, 18.13], [3.55, 2.52, 18.13], [1.77, 7.55, 18.13], [0.0, 1.88, 18.13], [0.0, 6.92, 18.13], [3.55, 4.41, 18.13], [1.77, 9.44, 18.13], [2.67, 0.0, 19.67], [2.65, 5.03, 19.66], [0.87, 2.51, 19.69], [4.45, 7.54, 19.68], [2.65, 1.89, 19.67], [2.68, 6.92, 19.66], [0.88, 4.4, 19.66], [4.45, 9.44, 19.68], [0.02, 10.05, 21.22], [5.31, 5.02, 21.19], [3.51, 2.54, 21.21], [1.82, 7.57, 21.2], [5.29, 1.87, 21.23], [0.04, 6.91, 21.2], [3.52, 4.42, 21.18], [1.81, 9.46, 21.2], [2.73, 0.03, 22.74], [2.61, 5.06, 22.72], [0.8, 2.48, 22.81], [4.53, 7.5, 22.79], [2.59, 1.91, 22.75], [2.74, 6.94, 22.73], [0.85, 4.37, 22.72], [4.48, 9.39, 22.77], [0.1, 9.99, 24.25], [5.24, 4.98, 24.23], [3.49, 2.69, 24.17], [1.9, 7.66, 24.22], [5.13, 1.8, 24.31], [0.18, 6.82, 24.28], [3.46, 4.51, 24.19], [1.84, 9.53, 24.18], [2.97, 3.23, 43.04], [0.31, 8.6, 43.04], [1.49, 2.25, 42.29], [4.16, 9.58, 42.28], [5.3, 1.06, 42.39], [2.64, 0.71, 42.39], [4.24, 9.05, 40.47], [1.58, 2.79, 40.47], [0.82, 0.57, 39.11], [3.48, 1.2, 39.1], [4.62, 9.69, 38.72], [1.96, 2.15, 38.72], [2.85, 8.81, 37.94], [0.19, 3.03, 37.94], [4.5, 0.51, 36.8], [1.83, 1.26, 36.81], [2.73, 9.69, 36.02], [0.08, 2.12, 36.01], [1.22, 8.73, 35.63], [3.89, 3.11, 35.64], [0.47, 1.45, 34.27], [3.09, 0.33, 34.28], [2.33, 3.11, 32.92], [4.99, 8.73, 32.91], [0.82, 2.15, 32.53], [3.47, 9.72, 32.53], [4.38, 1.26, 31.75], [1.72, 0.52, 31.74], [0.71, 3.04, 30.6], [3.35, 8.81, 30.6], [4.25, 2.17, 29.86], [1.59, 9.68, 29.84], [2.77, 1.16, 29.4], [0.1, 0.62, 29.43], [1.85, 8.89, 28.08], [4.7, 2.94, 28.12], [3.81, 0.5, 26.75], [1.21, 1.15, 26.74], [2.22, 9.64, 26.39], [4.9, 2.03, 26.47], [0.05, 9.06, 25.74], [3.06, 2.72, 25.84], [2.97, 8.26, 43.04], [0.31, 3.57, 43.04], [1.49, 7.28, 42.29], [4.16, 4.55, 42.28], [5.3, 6.09, 42.39], [2.64, 5.74, 42.39], [4.24, 4.02, 40.47], [1.58, 7.82, 40.47], [0.82, 5.6, 39.11], [3.48, 6.24, 39.1], [4.62, 4.65, 38.72], [1.96, 7.18, 38.72], [2.85, 3.78, 37.94], [0.19, 8.07, 37.94], [4.5, 5.54, 36.8], [1.83, 6.29, 36.81], [2.73, 4.66, 36.02], [0.08, 7.15, 36.01], [1.22, 3.7, 35.63], [3.89, 8.14, 35.64], [0.47, 6.48, 34.27], [3.09, 5.37, 34.28], [2.33, 8.14, 32.92], [4.99, 3.7, 32.91], [0.82, 7.18, 32.53], [3.47, 4.69, 32.53], [4.38, 6.29, 31.75], [1.72, 5.55, 31.74], [0.7, 8.07, 30.6], [3.36, 3.77, 30.61], [4.25, 7.2, 29.83], [1.59, 4.67, 29.84], [2.75, 6.21, 29.44], [0.09, 5.64, 29.42], [2.04, 3.93, 28.08], [4.56, 7.95, 28.12], [3.89, 5.61, 26.72], [1.2, 6.26, 26.73], [2.29, 4.67, 26.38], [4.9, 7.18, 26.37], [0.59, 4.09, 25.52], [2.93, 7.78, 25.61]], "relaxed_positions_A": [[2.85, 0.12, 7.6], [2.47, 5.15, 7.61], [1.08, 2.62, 7.63], [4.24, 7.65, 7.63], [2.64, 1.85, 7.36], [2.68, 6.88, 7.37], [0.9, 4.35, 7.44], [4.42, 9.38, 7.44], [0.02, 10.05, 8.88], [5.3, 5.02, 8.88], [3.54, 2.51, 8.85], [1.78, 7.54, 8.85], [5.3, 1.87, 8.9], [0.02, 6.9, 8.9], [3.55, 4.39, 8.9], [1.77, 9.42, 8.9], [2.67, 10.06, 10.46], [2.65, 5.03, 10.46], [0.88, 2.52, 10.47], [4.44, 7.55, 10.47], [2.66, 1.89, 10.44], [2.66, 6.92, 10.44], [0.87, 4.41, 10.45], [4.45, 9.44, 10.45], [0.0, 10.06, 11.99], [5.32, 5.03, 11.99], [3.55, 2.51, 11.98], [1.78, 7.54, 11.98], [5.32, 1.88, 11.99], [0.0, 6.91, 11.99], [3.55, 4.41, 11.99], [1.78, 9.44, 11.99], [2.66, 10.06, 13.52], [2.66, 5.03, 13.52], [0.89, 2.52, 13.52], [4.44, 7.55, 13.52], [2.66, 1.88, 13.52], [2.66, 6.92, 13.52], [0.89, 4.41, 13.52], [4.44, 9.44, 13.52], [0.0, 10.06, 15.06], [0.0, 5.03, 15.06], [3.55, 2.52, 15.06], [1.77, 7.55, 15.06], [0.0, 1.88, 15.06], [0.0, 6.92, 15.06], [3.55, 4.41, 15.06], [1.77, 9.44, 15.06], [2.66, 10.06, 16.6], [2.66, 5.03, 16.6], [0.89, 2.52, 16.6], [4.44, 7.55, 16.6], [2.66, 1.88, 16.6], [2.66, 6.92, 16.6], [0.89, 4.41, 16.6], [4.44, 9.44, 16.6], [0.0, 10.06, 18.13], [0.0, 5.03, 18.13], [3.55, 2.52, 18.13], [1.77, 7.55, 18.13], [0.0, 1.88, 18.13], [0.0, 6.92, 18.13], [3.55, 4.41, 18.13], [1.77, 9.44, 18.13], [2.67, 0.0, 19.67], [2.65, 5.03, 19.66], [0.87, 2.51, 19.68], [4.45, 7.54, 19.68], [2.65, 1.89, 19.67], [2.68, 6.92, 19.67], [0.88, 4.4, 19.67], [4.45, 9.44, 19.68], [0.02, 10.05, 21.22], [5.31, 5.02, 21.19], [3.51, 2.54, 21.21], [1.82, 7.57, 21.2], [5.28, 1.88, 21.23], [0.04, 6.91, 21.21], [3.52, 4.42, 21.19], [1.81, 9.46, 21.2], [2.73, 0.03, 22.74], [2.62, 5.06, 22.72], [0.81, 2.48, 22.8], [4.52, 7.5, 22.79], [2.6, 1.91, 22.77], [2.73, 6.94, 22.73], [0.85, 4.37, 22.72], [4.47, 9.4, 22.78], [0.1, 9.99, 24.27], [5.25, 4.98, 24.22], [3.49, 2.69, 24.19], [1.9, 7.66, 24.22], [5.14, 1.81, 24.32], [0.18, 6.83, 24.3], [3.47, 4.52, 24.21], [1.84, 9.53, 24.2], [2.95, 3.22, 43.06], [0.28, 8.59, 43.06], [1.47, 2.24, 42.3], [4.13, 9.57, 42.3], [5.27, 1.05, 42.41], [2.61, 0.7, 42.41], [4.21, 9.04, 40.49], [1.55, 2.78, 40.49], [0.79, 0.56, 39.13], [3.46, 1.2, 39.12], [4.59, 9.68, 38.74], [1.93, 2.14, 38.74], [2.82, 8.8, 37.96], [0.16, 3.03, 37.95], [4.48, 0.5, 36.82], [1.8, 1.25, 36.82], [2.7, 9.68, 36.03], [0.05, 2.11, 36.03], [1.2, 8.72, 35.65], [3.86, 3.1, 35.66], [0.44, 1.44, 34.29], [3.07, 0.33, 34.29], [2.3, 3.1, 32.94], [4.96, 8.72, 32.93], [0.8, 2.14, 32.55], [3.45, 9.71, 32.55], [4.35, 1.25, 31.76], [1.7, 0.51, 31.76], [0.7, 3.03, 30.63], [3.34, 8.81, 30.63], [4.26, 2.18, 29.85], [1.59, 9.67, 29.83], [2.77, 1.15, 29.43], [0.1, 0.62, 29.46], [1.83, 8.88, 28.1], [4.69, 2.94, 28.14], [3.78, 0.5, 26.77], [1.19, 1.13, 26.76], [2.22, 9.63, 26.39], [4.91, 2.03, 26.46], [0.04, 9.07, 25.76], [3.06, 2.72, 25.85], [2.95, 8.25, 43.06], [0.28, 3.56, 43.06], [1.47, 7.27, 42.3], [4.13, 4.54, 42.3], [5.27, 6.08, 42.41], [2.61, 5.73, 42.41], [4.21, 4.01, 40.49], [1.55, 7.81, 40.49], [0.79, 5.6, 39.13], [3.46, 6.23, 39.12], [4.59, 4.65, 38.74], [1.93, 7.18, 38.74], [2.82, 3.77, 37.96], [0.16, 8.06, 37.95], [4.48, 5.54, 36.82], [1.8, 6.28, 36.82], [2.7, 4.65, 36.03], [0.05, 7.14, 36.03], [1.2, 3.69, 35.65], [3.86, 8.13, 35.66], [0.44, 6.47, 34.29], [3.07, 5.36, 34.29], [2.3, 8.14, 32.94], [4.96, 3.69, 32.93], [0.8, 7.17, 32.55], [3.45, 4.68, 32.55], [4.35, 6.28, 31.76], [1.7, 5.54, 31.76], [0.68, 8.06, 30.63], [3.35, 3.77, 30.63], [4.25, 7.2, 29.84], [1.59, 4.65, 29.83], [2.74, 6.2, 29.46], [0.09, 5.63, 29.45], [2.03, 3.91, 28.1], [4.54, 7.96, 28.14], [3.87, 5.63, 26.76], [1.19, 6.25, 26.77], [2.3, 4.67, 26.39], [4.91, 7.18, 26.38], [0.59, 4.1, 25.53], [2.93, 7.78, 25.62]], "largest_force_eV_per_A": 0.083}, "run_times": ["structure search with the learned potential PET-MAD and D3 (180 atoms): 619 s on 16 vCPUs (AMD EPYC).", "r²SCAN+rVV10 potentials and edges of a bulk crystal in our DFT code, 2 runs (8 to 14 atoms): 9 s each on 16 vCPUs (AMD EPYC, Intel Xeon).", "HSE06 band edges of a bulk crystal in our DFT code, 2 runs (8 to 14 atoms): 6 to 10 s each on 16 vCPUs (AMD EPYC).", "r²SCAN+rVV10 relaxation of a slab in our DFT code, 3 runs (84 to 180 atoms): 41 to 439 s each on 16 vCPUs (AMD EPYC).", "r²SCAN+rVV10 single point of a slab in our DFT code, 3 runs (84 to 180 atoms): 14 to 105 s each on 16 vCPUs (AMD EPYC, Intel Xeon)."]}